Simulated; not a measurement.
{"material": "Fm-3m YH₂(110) on Pnna BiNbO₄(010)", "family": "metals on semiconductors and insulators", "design": {"substrate": "BiNbO4", "film": "YH2", "fit": 1}, "method": "One abrupt interface between two stoichiometric slabs in vacuum, at 0 K, with the film strained to the substrate. Indices are on the axes of each space group's standard setting. Each crystal was relaxed beforehand in r²SCAN+rVV10 in VASP. The learned potential PET-MAD ranked its faces and endings, and with D3 chose the arrangement, and but for magnetic metals and some other magnets set the film's thinning and inner displacements and each slab's far face, which DFT holds as they are. r²SCAN+rVV10 in our DFT code (PAW, 480 eV, dipole correction) relaxed up to 6 Å on each side of the interface, and the same atoms of each slab alone, for up to three pairs of endings. The values are those of the pair with the highest work of separation less the cost of its two cuts, which is the potential's less what the bare slabs gain in DFT. Band edges are those of the unstrained bulk crystals in HSE06, plus any spin–orbit shift, lined up by the atoms' potentials in each slab's middle, and followed to the interface along any field there. The spin–orbit shifts of BiNbO₄ are HSE06's own, on that build. They're how far the whole zone's edges move, against the mean potential, when the coupling is turned on.", "check_against_measurements": {"summary": "The barriers were compared with published measurements on 249 pairs, whatever face was measured and with a pair's two barriers related by its measured gap, and were 0.45 eV off for electrons and 0.53 for holes (root mean square), with the largest misses on wide gaps. Their differences between two substrates under one metal beat predicting none, though for electrons only narrowly without the gaps of over 5 eV, but those between two metals on one substrate didn't: they were 0.44 eV off against 0.38, though 70% of those measured at 0.2 eV or more had the right sign. The works were compared with those of 62 pairs, mostly from liquid drops on ceramics or glass and then raised by 28% (the median by which the solid metals' calculated surface energies exceed their liquids' measured surface tensions), and were 0.76 J/m² too high on average, most of all on nitrides, SiC and diamond, and their differences were worse than predicting none (1.04 against 0.54 J/m²). The dipole is unchecked. Where two metals' barriers were calculated to differ by 0.65 eV or more, the measured difference was typically a third of that, so a ranking of metals is the calculation's, and may not hold in real contacts. The 25 electron barriers that were calculated at 0.6 eV or less, with 1.5 eV or more for holes, were 0.5 eV too low on average. About a fifth of the library was added after this comparison: most of its magnets, ordered alloys and semimetals, every crystal of over 24 atoms, and those with Pr, Nd or a noble gas. Eleven electron barriers with those metals, seven of them Cr's, were then 0.77 eV off, or 0.43 without Cr on BN, which was 2.2 eV too low. Three more were stopped unfinished.", "properties": {"electron barrier": {"bar": "missed, with an error in a change of substrate of 0.63 eV, against a bar of 0.40 and 1.31 for predicting no change", "least_change_taken_as_resolved": "0.65 eV"}, "hole barrier": {"bar": "missed, with an error in a change of substrate of 0.80 eV, against a bar of 0.40 and 1.71 for predicting no change", "least_change_taken_as_resolved": "0.8 eV"}}, "failed": {"a barrier's change between two metals on one substrate": "an error of 0.44 eV, against a bar of 0.40 and 0.38 for predicting no change", "work of separation": "an error in a change of 1.04 J/m², against a bar of 0.45 and 0.54 for predicting no change"}}, "known_limit": "Against measurements of liquid metals on crystals with a gap, this method's works of separation did worse than predicting no change. They are those of ideal, clean faces, and can be many times the measured ones, above all on diamond, SiC and nitrides.", "warnings": ["Nothing tests how far the two crystals would react in time, or whether this interface could be grown. Other faces, endings or oxygen contents can give very different values."], "caution": "Some of these results are doubtful; see the notes after them.", "substrate": {"formula": "BiNbO4", "space_group": "Pnna", "lattice_lengths_A": [5.681, 11.672, 4.98], "face": "(010)", "cells_in_the_ending": 1, "outer_planes_before_relaxing": "Bi, O₂ at 1.2 Å, O₂ at 2.2 Å, Nb₂ at 2.9 Å (the cut goes through a plane of Bi₂, and leaves it partly filled, with Bi)", "on_the_relaxed_bare_face": "each element's outermost atom lies at a depth of 0.0 Å for Bi, 0.5 Å for O and 2.1 Å for Nb", "hse06_gap_eV": 4.03, "r2scan_rvv10_gap_without_spin_orbit_coupling_eV": 3.42, "spin_orbit_coupling_included": true, "bare_ionisation_energy_eV": 5.95, "bare_electron_affinity_eV": 1.92}, "film": {"formula": "YH2", "space_group": "Fm-3m", "lattice_lengths_A": [5.192, 5.192, 5.192], "face": "(110)", "cells_in_the_ending": 1, "outer_planes_before_relaxing": "YH₂, YH₂ at 1.8 Å", "on_the_relaxed_bare_face": "each element's outermost atom lies at a depth of 0.0 Å for H and 0.2 Å for Y", "note": "The lattice lengths are the unstrained crystal's, and the bare levels the strained film's.", "bare_work_function_eV": 1.8}, "fit": "3 cells of YH₂(110) on 2 of BiNbO₄(010), with [001] along [001], in 56.6 Å² and 159 atoms; the film is strained by +3.2% and −4.1% in the plane and +0.9% along its normal", "values": {"electron_barrier_eV": 0.77, "hole_barrier_eV": 3.26, "work_of_separation_J_per_m2": 1.83, "shortest_distance_across_A": 2.08, "interface_dipole_eV": -0.89}, "standard_errors": {}, "definitions": {"electron_barrier_eV": "The substrate's conduction edge less the Fermi level.", "hole_barrier_eV": "The Fermi level less the substrate's valence edge.", "work_of_separation_J_per_m2": "The energy to part the interface into two relaxed slabs, with the film still strained.", "shortest_distance_across_A": "The shortest distance between an atom of the substrate and one of the film.", "interface_dipole_eV": "How far joining raises the film's levels against the substrate's, from where a common vacuum level puts them."}, "search": ["the learned potential PET-MAD, with D3's dispersion, relaxed 32 placings, and has a work of separation of 2.08 J/m² for this one", "BiNbO₄ ends, before relaxing and in one cell of its face, in Bi, O₂ at 1.2 Å, O₂ at 2.2 Å, Nb₂ at 2.9 Å (the cut goes through a plane of Bi₂, and leaves it partly filled, with Bi)", "YH₂ ends, before relaxing and in one cell of its face, in YH₂, YH₂ at 1.8 Å"], "other_endings": [], "bonding": "shortest distance across 2.08 Å (H–Bi, the film's atom first); contacts within 1.17 times their covalent radii and 0.7 Å of both atoms' shortest: H–Bi 1.8 per nm² at 2.08 Å, Y–O 8.8 per nm² at 2.15–2.47 Å", "structure": {"cell_A": [[4.98, 0.0, 0.0], [0.0, 11.361, 0.0], [0.0, 0.0, 50.4]], "symbols": "Bi O O O O Nb Nb O O O O Bi Bi O O O O Nb Nb O O O O Bi Bi O O O O Nb Nb O O O O Bi Bi O O O O Nb Nb O O O O Bi Bi O O O O Nb Nb O O O O Bi Bi O O O O Nb Nb O O O O Bi Bi O O O O Nb Nb O O O O Bi Bi O O O O Nb Nb O O O O Bi Y H H Y H H Y H H Y H H Y H H Y H H Y H H Y H H Y H H Y H H Y H H Y H H Y H H Y H H Y H H Y H H Y H H Y H H Y H H Y H H Y H H", "substrate_atoms": 96, "positions_from_the_learned_potential_A": [[3.58, 4.16, 7.62], [0.29, 5.04, 8.33], [4.37, 2.34, 8.19], [2.46, 0.7, 9.39], [2.59, 3.71, 9.41], [3.71, 1.89, 9.96], [1.11, 4.85, 10.07], [4.96, 0.7, 10.74], [0.07, 3.49, 10.71], [2.04, 5.19, 11.83], [2.89, 2.36, 11.73], [3.61, 4.26, 12.92], [1.37, 1.42, 12.92], [2.91, 0.47, 14.08], [2.07, 3.31, 14.08], [4.96, 4.88, 15.17], [0.02, 2.04, 15.17], [1.24, 3.7, 15.84], [3.73, 0.86, 15.84], [2.51, 4.88, 16.51], [2.47, 2.04, 16.51], [4.56, 0.47, 17.61], [0.42, 3.31, 17.61], [3.86, 4.26, 18.76], [1.12, 1.42, 18.76], [0.42, 5.21, 19.91], [4.56, 2.37, 19.91], [2.47, 0.8, 21.01], [2.51, 3.64, 21.01], [3.73, 1.98, 21.68], [1.24, 4.82, 21.68], [0.02, 0.8, 22.35], [4.96, 3.64, 22.35], [2.07, 5.21, 23.44], [2.91, 2.37, 23.44], [3.61, 4.26, 24.6], [1.37, 1.42, 24.6], [3.0, 0.55, 25.74], [1.99, 3.37, 25.72], [4.73, 4.64, 26.98], [0.25, 1.76, 27.0], [1.23, 3.63, 27.51], [3.89, 0.57, 27.44], [2.29, 5.04, 27.99], [2.67, 2.12, 28.1], [4.42, 0.48, 29.47], [0.59, 3.16, 29.38], [1.58, 1.15, 29.62], [3.58, 9.84, 7.62], [0.29, 10.72, 8.33], [4.37, 8.02, 8.19], [2.46, 6.38, 9.39], [2.59, 9.4, 9.41], [3.71, 7.57, 9.96], [1.11, 10.54, 10.07], [4.96, 6.38, 10.74], [0.07, 9.17, 10.71], [2.04, 10.87, 11.83], [2.89, 8.04, 11.73], [3.61, 9.94, 12.92], [1.37, 7.1, 12.92], [2.91, 6.15, 14.08], [2.07, 8.99, 14.08], [4.96, 10.56, 15.17], [0.02, 7.72, 15.17], [1.24, 9.38, 15.84], [3.73, 6.54, 15.84], [2.51, 10.56, 16.51], [2.47, 7.72, 16.51], [4.56, 6.15, 17.61], [0.42, 8.99, 17.61], [3.86, 9.94, 18.76], [1.12, 7.1, 18.76], [0.42, 10.89, 19.91], [4.56, 8.05, 19.91], [2.47, 6.48, 21.01], [2.51, 9.32, 21.01], [3.73, 7.66, 21.68], [1.24, 10.5, 21.68], [0.02, 6.48, 22.35], [4.96, 9.32, 22.35], [2.07, 10.89, 23.44], [2.91, 8.05, 23.44], [3.61, 9.94, 24.6], [1.37, 7.1, 24.6], [3.04, 6.26, 25.74], [1.99, 9.07, 25.75], [4.76, 10.3, 27.0], [0.33, 7.42, 27.0], [1.32, 9.16, 27.72], [3.84, 6.42, 27.52], [2.21, 10.8, 28.22], [2.79, 7.9, 28.12], [4.32, 6.03, 29.56], [0.43, 8.86, 29.33], [1.96, 6.02, 30.3], [4.32, 0.33, 42.51], [0.52, 2.23, 42.78], [3.13, 2.23, 42.78], [1.82, 2.23, 40.87], [3.05, 0.34, 40.83], [0.6, 0.34, 40.82], [4.31, 0.34, 38.96], [0.58, 2.24, 38.98], [3.07, 2.24, 38.98], [1.82, 2.23, 37.13], [3.06, 0.34, 37.13], [0.59, 0.34, 37.13], [4.31, 0.34, 35.29], [0.56, 2.24, 35.25], [3.08, 2.23, 35.26], [1.83, 2.28, 33.39], [3.0, 0.34, 33.44], [0.58, 0.34, 33.43], [4.24, 0.27, 31.65], [0.45, 2.16, 31.76], [3.13, 2.31, 31.57], [4.32, 4.12, 42.51], [0.52, 6.01, 42.78], [3.13, 6.02, 42.78], [1.82, 6.02, 40.87], [3.05, 4.12, 40.83], [0.6, 4.13, 40.82], [4.31, 4.13, 38.96], [0.58, 6.02, 38.98], [3.07, 6.02, 38.98], [1.82, 6.02, 37.13], [3.06, 4.13, 37.13], [0.59, 4.13, 37.13], [4.31, 4.12, 35.26], [0.53, 6.02, 35.29], [3.12, 6.02, 35.3], [1.83, 6.02, 33.5], [3.08, 4.14, 33.41], [0.55, 4.13, 33.3], [4.5, 4.12, 31.06], [0.41, 6.06, 31.87], [3.28, 6.09, 31.89], [4.32, 7.91, 42.51], [0.52, 9.8, 42.78], [3.13, 9.81, 42.78], [1.82, 9.8, 40.87], [3.05, 7.91, 40.83], [0.6, 7.91, 40.82], [4.31, 7.91, 38.96], [0.58, 9.81, 38.98], [3.07, 9.81, 38.98], [1.82, 9.81, 37.13], [3.06, 7.92, 37.13], [0.59, 7.92, 37.13], [4.31, 7.92, 35.27], [0.56, 9.81, 35.26], [3.08, 9.81, 35.27], [1.82, 9.75, 33.4], [3.05, 7.91, 33.44], [0.55, 7.91, 33.33], [4.48, 7.98, 31.02], [0.49, 9.86, 31.74], [3.1, 9.73, 31.57]], "relaxed_positions_A": [[3.58, 4.16, 7.62], [0.29, 5.04, 8.33], [4.37, 2.34, 8.19], [2.46, 0.7, 9.39], [2.59, 3.71, 9.41], [3.71, 1.89, 9.96], [1.11, 4.85, 10.07], [4.96, 0.7, 10.74], [0.07, 3.49, 10.71], [2.04, 5.19, 11.83], [2.89, 2.36, 11.73], [3.61, 4.26, 12.92], [1.37, 1.42, 12.92], [2.91, 0.47, 14.08], [2.07, 3.31, 14.08], [4.96, 4.88, 15.17], [0.02, 2.04, 15.17], [1.24, 3.7, 15.84], [3.73, 0.86, 15.84], [2.51, 4.88, 16.51], [2.47, 2.04, 16.51], [4.56, 0.47, 17.61], [0.42, 3.31, 17.61], [3.86, 4.26, 18.76], [1.12, 1.42, 18.76], [0.42, 5.21, 19.91], [4.56, 2.37, 19.91], [2.47, 0.8, 21.01], [2.51, 3.64, 21.01], [3.73, 1.98, 21.68], [1.24, 4.82, 21.68], [0.02, 0.8, 22.35], [4.96, 3.64, 22.35], [2.07, 5.21, 23.44], [2.91, 2.37, 23.44], [3.61, 4.26, 24.6], [1.37, 1.42, 24.6], [2.99, 0.53, 25.71], [1.98, 3.37, 25.68], [4.73, 4.62, 26.95], [0.24, 1.76, 26.95], [1.23, 3.6, 27.5], [3.87, 0.59, 27.46], [2.3, 5.01, 27.98], [2.66, 2.1, 28.05], [4.43, 0.48, 29.44], [0.57, 3.19, 29.35], [1.55, 1.2, 29.72], [3.58, 9.84, 7.62], [0.29, 10.72, 8.33], [4.37, 8.02, 8.19], [2.46, 6.38, 9.39], [2.59, 9.4, 9.41], [3.71, 7.57, 9.96], [1.11, 10.54, 10.07], [4.96, 6.38, 10.74], [0.07, 9.17, 10.71], [2.04, 10.87, 11.83], [2.89, 8.04, 11.73], [3.61, 9.94, 12.92], [1.37, 7.1, 12.92], [2.91, 6.15, 14.08], [2.07, 8.99, 14.08], [4.96, 10.56, 15.17], [0.02, 7.72, 15.17], [1.24, 9.38, 15.84], [3.73, 6.54, 15.84], [2.51, 10.56, 16.51], [2.47, 7.72, 16.51], [4.56, 6.15, 17.61], [0.42, 8.99, 17.61], [3.86, 9.94, 18.76], [1.12, 7.1, 18.76], [0.42, 10.89, 19.91], [4.56, 8.05, 19.91], [2.47, 6.48, 21.01], [2.51, 9.32, 21.01], [3.73, 7.66, 21.68], [1.24, 10.5, 21.68], [0.02, 6.48, 22.35], [4.96, 9.32, 22.35], [2.07, 10.89, 23.44], [2.91, 8.05, 23.44], [3.61, 9.94, 24.6], [1.37, 7.1, 24.6], [3.04, 6.24, 25.71], [1.99, 9.05, 25.73], [4.76, 10.3, 26.96], [0.33, 7.39, 26.96], [1.29, 9.19, 27.7], [3.84, 6.42, 27.51], [2.25, 10.74, 28.21], [2.77, 7.86, 28.08], [4.29, 6.02, 29.55], [0.41, 8.82, 29.29], [1.92, 6.03, 30.23], [4.3, 0.31, 42.44], [0.5, 2.21, 42.71], [3.11, 2.21, 42.71], [1.8, 2.21, 40.8], [3.03, 0.32, 40.76], [0.58, 0.32, 40.75], [4.29, 0.32, 38.89], [0.56, 2.22, 38.91], [3.05, 2.22, 38.91], [1.8, 2.21, 37.06], [3.04, 0.32, 37.06], [0.57, 0.32, 37.06], [4.29, 0.32, 35.23], [0.55, 2.21, 35.19], [3.06, 2.21, 35.2], [1.8, 2.22, 33.34], [2.97, 0.32, 33.42], [0.55, 0.32, 33.37], [4.19, 0.24, 31.63], [0.42, 2.13, 31.66], [3.05, 2.28, 31.44], [4.3, 4.1, 42.44], [0.5, 6.0, 42.71], [3.11, 6.0, 42.71], [1.8, 6.0, 40.8], [3.03, 4.11, 40.76], [0.58, 4.11, 40.75], [4.29, 4.11, 38.89], [0.56, 6.0, 38.91], [3.05, 6.0, 38.91], [1.8, 6.0, 37.06], [3.04, 4.11, 37.06], [0.57, 4.11, 37.06], [4.29, 4.08, 35.18], [0.52, 6.0, 35.2], [3.1, 6.0, 35.21], [1.82, 6.01, 33.43], [3.07, 4.11, 33.26], [0.54, 4.12, 33.2], [4.45, 4.1, 31.07], [0.43, 6.05, 31.79], [3.27, 6.05, 31.81], [4.3, 7.89, 42.44], [0.5, 9.78, 42.71], [3.11, 9.79, 42.71], [1.8, 9.79, 40.8], [3.03, 7.89, 40.76], [0.58, 7.89, 40.75], [4.29, 7.89, 38.89], [0.56, 9.79, 38.91], [3.05, 9.79, 38.91], [1.8, 9.79, 37.06], [3.04, 7.9, 37.06], [0.57, 7.9, 37.06], [4.29, 7.93, 35.18], [0.54, 9.79, 35.2], [3.06, 9.79, 35.2], [1.79, 9.77, 33.33], [3.05, 7.9, 33.31], [0.54, 7.88, 33.24], [4.41, 8.0, 31.02], [0.45, 9.84, 31.68], [3.03, 9.73, 31.47]], "largest_force_eV_per_A": 0.036}, "notes_on_the_results": {"warnings": ["BiNbO₄'s bare levels, and so the dipole, are those of its partly filled plane, and may be far from a real surface's. So may the line-up, where the crystals hardly bond.", "The joined cell has rearranged, moving an atom of Bi in BiNbO₄ by 1.4 Å, and another search could end elsewhere.", "The comparison with measurements had no search of the whole zone, and took every spin–orbit shift from r²SCAN, so it doesn't test how the edges of BiNbO₄ are found here."]}, "run_times": ["structure search with the learned potential PET-MAD and D3 (159 atoms): 640 s on 16 vCPUs (AMD EPYC).", "r²SCAN+rVV10 potentials and edges of a bulk crystal in our DFT code (24 atoms): 6 s on 16 vCPUs (AMD EPYC).", "HSE06 band edges of a bulk crystal in our DFT code (24 atoms): 8 s on 60 vCPUs (AMD EPYC).", "r²SCAN+rVV10 relaxation of a slab in our DFT code, 3 runs (63 to 159 atoms): 47 to 514 s each on 16 vCPUs (AMD EPYC).", "r²SCAN+rVV10 single point of a slab in our DFT code (159 atoms): 169 s on 60 vCPUs (AMD EPYC).", "r²SCAN+rVV10 single point of a slab in our DFT code, 2 runs (63 to 96 atoms): 54 to 164 s each on 16 vCPUs (AMD EPYC).", "HSE06 band edges of BiNbO₄, at listed points and over the zone, in our DFT code (24 atoms): 23 s on 16 vCPUs (Intel Xeon).", "HSE06 band edges of BiNbO₄ over the zone, without and with spin–orbit coupling, each started from r²SCAN, in our DFT code (24 atoms): 399 s on 16 vCPUs (Intel Xeon)."]}